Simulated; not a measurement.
{"reaction": "Mo(N(CH3)2)4 + TiCl4 → Mo(N(CH3)2)3Cl + Ti(N(CH3)2)Cl3", "what": "Exchange of ligands in the gas: N(CH3)2 on Mo changes places with Cl on the Ti of TiCl4.", "about": "One reaction of two uncharged molecules in the gas. The first is a precursor for atomic layer or chemical vapour deposition, a fragment of one or the product of its earlier exchanges, and the other a co-reactant, etchant, by-product or radical that it may meet. Such reactions run where doses overlap, and are only analogues of those on a surface. The reaction was listed by rule, so the same pair may react faster in another way, and its molecules may never have been made. Each is taken as a monomer, though some, such as BH3 and many of Al's, dimerise. Formulas show which atoms are joined, and no multiple bonds.", "method": {"program": "PySCF 2.15.1, in Gaussian basis sets with density fitting. Elements beyond Kr have scalar-relativistic core potentials, and lighter ones no relativity.", "search": "The learned potential OrbMol-v2 searched each molecule's shapes, conformers and spins. It sought the path from random guesses with the bonds half made, and by drawing the free molecules together, and followed each saddle down on both sides. Isomers of one complex are taken to interconvert freely.", "structures": "The lowest few forms of each molecule and the lowest path's saddles were relaxed in ωB97X-D3(BJ), in def2-TZVP with def2-SVP on C and H. So were that path's intermediates, and the reactants' complex and the deepest one where the potential binds them by over 34 kJ/mol, in one whole spin. That functional also gave the harmonic vibrations (by finite differences), the dipoles, the Mayer bond orders and the Hirshfeld charges, whose free atoms are spherical, spin-restricted Hartree–Fock ones. A structure that is marked as repeated is ωB97X-V's instead, as are its vibrations.", "energies": "Single points on those structures in def2-TZVPD, with no counterpoise correction. ωB97M-V is the main method, and each molecule has the spin that is lowest in it. Open shells are unrestricted, and so is a singlet saddle, pair's complex or molecule with a partly filled d shell, where ωB97X-D3(BJ) finds that lower. Those states were tested for stability only in that functional, from which the others start. The d⁰ molecules of Cr, Ru and Os were tested too, unless a doubt says otherwise, but are taken as open shells only where all four functionals prefer that by 8 kJ/mol or more, since exact exchange favours it. Other singlet molecules are restricted and untested. r²SCAN has no exact exchange, and usually puts barriers too low. Spin–orbit coupling is left out, but for the levels of free O, OH and halogen atoms, which are from separate first-order PBE0 runs in our DFT code.", "thermal_terms": "Ideal gases at 1 bar, of rigid rotors with unscaled harmonic vibrations, each in one conformer. The entropy of modes under about 100 cm⁻¹ is damped by Grimme's formula. All the methods share these terms."}, "known_errors": ["Against measurements on small molecules, ωB97M-V missed three of our five marks. Its reaction enthalpies are off by 7 kJ/mol on average (8%) in 27 cases with no transition metal, which passed, and by 20 (24%) in 14 with one, which missed. Its 16 rates of abstraction are off threefold on average, which passed. Its 12 other rates are off twentyfold, and their changes between like cases by 106%, which missed. The worst are its only two of transition metals: Ti(NMe2)4 with NH3 is ten million times too slow, for no known reason, and Fe(CO)4 with H2, which changes spin, 20,000 times too fast. Its 20 activation energies are off by 7 kJ/mol (42%), which missed. In that order CCSD(T), which lacks that Ti case, is off by 6%, 16%, elevenfold, eightfold and 21%. Four more cases have no calculated rate. Nearly all the rates are of silanes and germanes, and none is of Mo, W, Ru, Rh or Ir, nor of an exchange between centres, a silylation, an addition to an oxo or a transfer of O.", "In 47 random cases with a rate, most of them small, a separate search from other random starts gave one over ten times higher in 1 (2%), by 300,000 times, and over ten times lower in 2.", "DFT refines only the potential's lowest saddle for a stage, unless that fails. "], "molecules": {"Mo(N(CH3)2)4": {"spin": "singlet", "reacting_bonds": ["Mo–N 1.93 Å, order 0.96"], "charges_e": ["Mo +0.64"], "dipole_D": 0.0, "symmetry_number": 4}, "TiCl4": {"spin": "singlet", "reacting_bonds": ["Ti–Cl 2.16 Å, order 1.20"], "dipole_D": 0.0, "symmetry_number": 12}, "Mo(N(CH3)2)3Cl": {"spin": "singlet", "other_spins_over_it_kJ_mol": {"triplet": {"ωB97M-V": 15.7, "PW6B95-D3(BJ)": 16.7, "PBE0-D3(BJ)": 8.4, "r²SCAN-D4": 3.2}}, "reacting_bonds": ["Mo–Cl 2.31 Å, order 0.95"], "charges_e": ["Mo +0.60"], "dipole_D": 3.88, "symmetry_number": 1}, "Ti(N(CH3)2)Cl3": {"spin": "singlet", "reacting_bonds": ["Ti–N 1.81 Å, order 1.24"], "dipole_D": 4.41, "symmetry_number": 1}}, "reaction_enthalpy_at_298_K_kJ_mol": {"ωB97M-V": -41.1, "PW6B95-D3(BJ)": -40.6, "PBE0-D3(BJ)": -38.0, "r²SCAN-D4": -35.1, "range": "6.0 kJ/mol, 16% of their mean size", "signs": "agree"}, "of_which_zero_point_kJ_mol": 1.9, "reaction_entropy_at_298_K_J_mol_K": 40.5, "ωB97M-V_reaction_free_energy_at_1_bar_kJ_mol": {"100 °C": -56.1, "200 °C": -59.9, "300 °C": -63.7, "400 °C": -67.5}, "paths": [{"whole_spin": "singlet", "tries": 296, "path": "The lowest that one search found, which DFT didn't confirm whole, so it has no rate. A lower one may exist.", "another_search": "Those tries were in two searches, of which the other gave a path that DFT didn't confirm whole.", "stages": [{"no_saddle_in_DFT": "The potential has one between the reactants' complex and an intermediate with both the old and the new bonds. Its run crashed, or ran out of time or memory."}, {"no_saddle_in_DFT": "The potential has one between an intermediate with both the old and the new bonds and the products' complex. Its run crashed, or ran out of time or memory."}]}], "doubts": ["Some of these results are doubtful; see the notes after them."], "notes_on_the_results": {"doubts": ["A complex has an imaginary mode, of 329i cm⁻¹, which is counted as real. A lower structure may lie near."]}, "run_times": ["search over shapes, conformers and spins, with the learned potential OrbMol-v2, 2 runs (29 to 37 atoms): 168 to 236 s each on 16 vCPUs (AMD EPYC).", "ωB97X-D3(BJ) relaxations and vibrations, and single points in four functionals, in PySCF, 2 runs (29 to 37 atoms): 5,296 to 9,004 s each on 16 vCPUs (AMD EPYC, Intel Xeon).", "search over shapes, conformers and spins, with the learned potential OrbMol-v2, 2 runs (5 to 13 atoms): 18 to 34 s each on 4 vCPUs (AMD EPYC, Intel Xeon).", "ωB97X-D3(BJ) relaxations and vibrations, and single points in four functionals, in PySCF, 2 runs (5 to 13 atoms): 186 to 656 s each on 8 vCPUs (AMD EPYC).", "search for a reaction's path, with the learned potential OrbMol-v2, 2 runs (42 atoms): 3,297 to 5,057 s each on 16 vCPUs (AMD EPYC, Intel Xeon).", "a saddle search in PySCF, with no result as it passed its time limit, 3 runs: 60,004 s each on 32 vCPUs (AMD EPYC, Intel Xeon).", "a saddle search in PySCF, with no result as it passed its time limit, 2 runs: 60,004 s each on 60 vCPUs (AMD EPYC).", "ωB97X-D3(BJ) saddle search and vibrations, and single points in four functionals, in PySCF (42 atoms): 28,996 s on 32 vCPUs (AMD EPYC).", "a repeat in ωB97X-V in PySCF, with no result as it passed its time limit, 3 runs: 60,004 s each on 32 vCPUs (AMD EPYC, Intel Xeon).", "ωB97X-D3(BJ) relaxation of a complex, its vibrations, and single points in four functionals, in PySCF, 4 runs (42 atoms): 24,742 to 51,557 s each on 32 vCPUs (AMD EPYC, Intel Xeon).", "a complex's relaxation in PySCF, with no result as it passed its time limit, 2 runs: 60,004 s each on 32 vCPUs (AMD EPYC).", "ωB97X-D3(BJ) relaxation of a complex, its vibrations, and single points in four functionals, in PySCF (42 atoms): 40,400 s on 60 vCPUs (AMD EPYC).", "ωB97X-V relaxation of a complex, its vibrations, and single points in four functionals, in PySCF (42 atoms): 47,627 s on 32 vCPUs (AMD EPYC)."]}